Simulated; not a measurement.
{"formula": "Sc4PtAu3", "space_group": "Pmm2", "property": "orbital make-up of the electronic states", "method": {"name": "r²SCAN, with Löwdin's projections of the states", "program": "our DFT code", "known_error": "In our tests on 61 crystals, our DFT code and VASP agreed within 0.05 eV on a centre and 1 point on a share nine times in ten, but another choice of orbitals often changes a share by 10 to 60% of itself, and typically moves a centre by 0.1 eV, or by 0.3 for an early metal's d and 0.7 for a metal's p."}, "notes": ["Our DFT code projects the states on free atoms' orbitals, made orthogonal by Löwdin's method, and our own script averages over energy, so counts and shares are approximate.", "A shell's centre is the mean energy of the middle 80% of its filled states, over all its element's atoms, and its marks are the means around their 10% and 90% points. Its count includes its share of the bonds, so a formally empty shell has one too.", "Energies are from the Fermi level, and states are counted down to −12 eV, or −17 for Sc 3d. A shell may have gaps between its marks, so its centre is a mean and needn't be a level. Weight in a distant band can pull a mark far out, and the centre too.", "Densities of states are of both spins, and are converged to about 5%, except beside narrow peaks and in dips. Those at the Fermi level are averaged over about 0.1 eV, so beside a steep edge they take in its tail.", "The rest of the states lies in shells that aren't named, such as most elements' outer s, or in no orbital, as between the atoms. Most metals' empty p shells aren't projected on, so their neighbours' counts and shares take in part of that weight.", "The d shell of Sc is wide enough to take in part of the neighbours' states, so its weight in the filled states and at the Fermi level can be too high.", "These states are calculated without spin–orbit coupling, which would split Au 5d and Pt 5d."], "caution": "The crystal's structure or ground state is in some doubt; see the notes after the results.", "structure": {"cell": {"a": 3.4, "b": 4.468, "c": 10.328}, "sites": [["Sc", "1a", 0, 0, 0], ["Sc", "1b", 0, 0.5, 0.2931], ["Sc", "1c", 0.5, 0, 0.5177], ["Sc", "1d", 0.5, 0.5, 0.7897], ["Pt", "1a", 0, 0, 0.7393], ["Au", "1b", 0, 0.5, 0.5617], ["Au", "1c", 0.5, 0, 0.2404], ["Au", "1d", 0.5, 0.5, 0.0618]], "relaxed_in": "r²SCAN", "starting_structure": "a guess, made by putting other elements into another crystal's structure, and relaxing or resizing it with learned potentials"}, "values": {"filled_shells": {"Sc 3d": {"electrons_per_atom": 1.8, "centre_eV": -2.27, "lower_mark_eV": -5.8, "upper_mark_eV": -0.2}, "Pt 5d": {"electrons_per_atom": 9.0, "centre_eV": -3.55, "lower_mark_eV": -5.1, "upper_mark_eV": -2.6}, "Au 5d": {"electrons_per_atom": 9.6, "centre_eV": -5.34, "lower_mark_eV": -6.2, "upper_mark_eV": -4.0}}, "states_at_the_fermi_level_per_eV_per_atom": 0.75, "mean_states_per_eV_per_atom_in_ranges_from_the_fermi_level": {"−1.5 to 0 eV": 0.53, "−0.3 to 0 eV": 0.61, "0 to 0.3 eV": 0.77, "0 to 1.5 eV": 0.87}, "shares_at_the_fermi_level_percent": {"Sc 3d": 66, "Au 5d": 2, "Pt 5d": 2, "the rest": 30}, "states_at_the_fermi_level_per_eV_per_atom_of_its_element": {"Sc 3d": 0.99, "Pt 5d": 0.1, "Au 5d": 0.047}}, "ground_state": {"method": "r²SCAN", "program": "our DFT code", "energy_above_hull_meV_per_atom": 4, "magnetic_order": "none"}, "notes_on_the_results": {"notes": ["Within 1.5 eV of the Fermi level the density of states, per eV and atom and averaged over about 0.1 eV, is highest (1.58) at the upper end of that range. Within 1.5 eV of the Fermi level it is lowest (0.22) at the lower end of that range.", "The remaining notes are on the crystal's structure and ground state.", "Learned potentials relaxed some other structures of this formula and put them higher, and DFT didn't calculate them, so one may still be lower."]}, "run_times": {"this_property": ["Our DFT code, r²SCAN single point with density of states (8 atoms, 320 k-points, 1,995-point k-mesh for the density of states): 52 s on 16 vCPUs (AMD EPYC)."]}}